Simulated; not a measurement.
{"series": "Ideal strengths of α-quartz SiO2", "what_changes": "the load", "about": "These values are gathered from the members' own records, and the series may have further members that aren't given here. A pair of members is compared in the methods that have both. The methods disagree on it if two put it in opposite orders, each by more than any stated margin, and it's otherwise too close to tell if one is within that margin. Signs are counted likewise. A percentage is null where the mean size is within the margin. Agreement between methods doesn't show that they're right.", "quantities": [{"quantity": "the peak stress, in GPa", "methods_and_checks": [{"for": ["tension along [0 0 0 1]", "tension along [1 0 -1 -1]", "tension along [1 0 -1 0]", "tension along [1 0 -1 1]", "tension along [2 -1 -1 0]", "tension along [2 -1 -1 3]"], "about": "The ideal strength is the first peak of the true stress against the engineering strain, along a path that keeps the cell's periodicity and the symmetry that the load leaves. It is an upper bound for a crystal with no defects, and real ones usually fail far below it. Each functional followed its own path in VASP 6.6.1 (a patched build), but any value of HSE06's is an estimate from a single point. On the cases calculated so far, the main method missed its check against published measurements, most of them taken from abstracts or at second hand: the limit in tension should be at least the strength of the best whiskers, nanowires and sheets, and was 2.4 times that at the median of 31 axes. But it was over 10% below in 5, mostly fcc metals along [1 1 0], whose measurements are themselves doubtful. Over all, the order was right in 84% of the pairs whose measurements differ by over 30%."}, {"for": ["compression along [0 0 0 1]", "compression along [1 0 -1 0]", "compression along [2 -1 -1 0]", "uniaxial strain normal to (0 0 0 1)", "uniaxial strain normal to (1 0 -1 0)", "uniaxial strain normal to (1 1 -2 0)", "biaxial tension in (0 0 0 1)", "biaxial tension in (1 0 -1 0)", "biaxial tension in (1 1 -2 0)", "hydrostatic tension"], "about": "The ideal strength is the first peak of the true stress against the engineering strain, along a path that keeps the cell's periodicity and the symmetry that the load leaves. It is an upper bound for a crystal with no defects, and real ones usually fail far below it. Each functional followed its own path in VASP 6.6.1 (a patched build), but any value of HSE06's is an estimate from a single point. Values of this sort haven't been checked against measurements."}, {"for": ["shear on (0 0 0 1) along [-1 2 -1 0]", "shear on (0 1 -1 1) along [-1 2 -1 -3]", "shear on (0 1 -1 1) along [2 -1 -1 0]", "shear on (1 0 -1 1) along [-1 2 -1 0]", "shear on (1 1 -2 0) along [0 0 0 1]"], "about": "The ideal strength is the first peak of the true stress against the engineering strain, along a path that keeps the cell's periodicity and the symmetry that the load leaves. It is an upper bound for a crystal with no defects, and real ones usually fail far below it. Each functional followed its own path in VASP 6.6.1 (a patched build), but any value of HSE06's is an estimate from a single point. On the cases calculated so far, the main method missed its check against published measurements, most of them taken from abstracts or at second hand: a crystal's lowest limit in shear differed from the stress at an indenter's first pop-in by 38% (1.9 GPa) at the median of 22 crystals, and was the higher in 12, and the order was right in 83% of the pairs whose measurements differ by over 30%."}], "members": [{"member": "tension along [0 0 0 1]", "note": "In r²SCAN the path becomes unstable at about 46.4% strain and 80.7 GPa, which is 98% of its highest stress, by a soft phonon at Γ. Beyond that the crystal would leave this path. It may fail there, or turn into a less symmetric form that carries more, which wasn't followed.", "r2SCAN": 82.6, "PBEsol": 72.9, "RPBE": 65.8, "HSE06": 84.8}, {"member": "tension along [1 0 -1 -1]", "note": "In RPBE the structure changes abruptly, or the stress dips, just past 1.75% strain and 1.71 GPa, so its highest stress may be another form's. The functionals peak at very different strains, so they may not fail in the same way.", "r2SCAN": 5.06, "PBEsol": 3.83, "RPBE": 42.0, "HSE06": 3.61}, {"member": "tension along [1 0 -1 0]", "note": "The peak is far out, so a distortion that the path forbids may well set in much earlier.", "r2SCAN": 68.3, "PBEsol": 64.3, "RPBE": 53.8, "HSE06": 69.8}, {"member": "tension along [1 0 -1 1]", "r2SCAN": 50.4, "PBEsol": 46.9, "RPBE": 42.2, "HSE06": 51.4}, {"member": "tension along [2 -1 -1 0]", "note": "In r²SCAN the path becomes unstable at very roughly 25.5% strain and 34.6 GPa, which is 71% of its highest stress, by a soft phonon at q = (0, 0, 0.5). The tests place it only between 30.0 and 41.0 GPa. Beyond that the crystal would leave this path. It may fail there, or turn into a less symmetric form that carries more, which wasn't followed.", "r2SCAN": 48.8, "PBEsol": 45.2, "RPBE": 40.1, "HSE06": 50.3}, {"member": "tension along [2 -1 -1 3]", "r2SCAN": 51.0, "PBEsol": 44.8, "RPBE": 42.7, "HSE06": 54.9}, {"member": "compression along [0 0 0 1]", "note": "In r²SCAN the path becomes unstable at about 12.2% strain and 13.2 GPa, which is 81% of its highest stress, by a long elastic wave that runs along about (-0.7, -0.4, 0.6) in x, y and z and moves the atoms along (-0.5, 0.9, 0). Beyond that the crystal would leave this path. It may fail there, or turn into a less symmetric form that carries more, which wasn't followed. In RPBE there is no peak. The stress hadn't clearly fallen at a strain of 30.0%, where the path was ended. Its highest was 15.7 GPa. In RPBE the structure changes abruptly, or the stress dips, just past 22.0% strain and 14.6 GPa, so its highest stress may be another form's.", "r2SCAN": 16.2, "PBEsol": 14.7, "HSE06": 15.9}, {"member": "compression along [1 0 -1 0]", "r2SCAN": 26.4, "PBEsol": 24.2, "RPBE": 23.1, "HSE06": 26.3}, {"member": "compression along [2 -1 -1 0]", "r2SCAN": 14.2, "PBEsol": 11.2, "RPBE": 14.8, "HSE06": 14.4}, {"member": "shear on (0 0 0 1) along [-1 2 -1 0]", "note": "In r²SCAN the path becomes unstable at about 13.0% strain and 6.72 GPa, which is 90% of its highest stress, by a long elastic wave that runs along about (-1, -0.1, 0.3) in x, y and z and moves the atoms along (0.7, -0.5, 0.5). Beyond that the crystal would leave this path. It may fail there, or turn into a less symmetric form that carries more, which wasn't followed. In PBEsol the structure changes abruptly, or the stress dips, just past 17.9% strain and 8.78 GPa, so its highest stress may be another form's. In RPBE the structure changes abruptly, or the stress dips, just past 24.5% strain and 14.9 GPa, so its highest stress may be another form's. The functionals peak at very different strains, so they may not fail in the same way.", "r2SCAN": 7.48, "PBEsol": 11.6, "RPBE": 15.2, "HSE06": 7.11}, {"member": "shear on (0 1 -1 1) along [-1 2 -1 -3]", "note": "The peak is far out, so a distortion that the path forbids may well set in much earlier.", "r2SCAN": 15.5, "PBEsol": 14.1, "RPBE": 12.0, "HSE06": 14.9}, {"member": "shear on (0 1 -1 1) along [2 -1 -1 0]", "r2SCAN": 14.1, "PBEsol": 11.2, "RPBE": 14.6, "HSE06": 14.4}, {"member": "shear on (1 0 -1 1) along [-1 2 -1 0]", "note": "The functionals peak at very different strains, so they may not fail in the same way.", "r2SCAN": 19.4, "PBEsol": 17.5, "RPBE": 3.83, "HSE06": 19.7}, {"member": "shear on (1 1 -2 0) along [0 0 0 1]", "note": "The functionals peak at very different strains, so they may not fail in the same way.", "r2SCAN": 4.26, "PBEsol": 3.64, "RPBE": 18.1, "HSE06": 3.38}, {"member": "uniaxial strain normal to (0 0 0 1)", "note": "The peak is far out, so a distortion that the path forbids may well set in much earlier.", "r2SCAN": 62.6, "PBEsol": 56.9, "RPBE": 50.2, "HSE06": 63.8}, {"member": "uniaxial strain normal to (1 0 -1 0)", "r2SCAN": 54.2, "PBEsol": 49.9, "RPBE": 43.4, "HSE06": 54.8}, {"member": "uniaxial strain normal to (1 1 -2 0)", "r2SCAN": 43.5, "PBEsol": 40.6, "RPBE": 36.4, "HSE06": 44.2}, {"member": "biaxial tension in (0 0 0 1)", "note": "In r²SCAN the path becomes unstable at about 33.9% strain and 50.1 GPa, which is 90% of its highest stress, by a soft phonon at Γ. Beyond that the crystal would leave this path. It may fail there, or turn into a less symmetric form that carries more, which wasn't followed.", "r2SCAN": 55.9, "PBEsol": 52.3, "RPBE": 45.6, "HSE06": 58.6}, {"member": "biaxial tension in (1 0 -1 0)", "r2SCAN": 35.5, "PBEsol": 32.5, "RPBE": 29.3, "HSE06": 35.6}, {"member": "biaxial tension in (1 1 -2 0)", "note": "In r²SCAN the path becomes unstable at very roughly 24.2% strain and 41.2 GPa, which is 95% of its highest stress, by a long elastic wave that runs along about (0, -1, 0) in x, y and z and moves the atoms along (-1, 0, 0). The tests place it only between 40.9 and 43.4 GPa. Beyond that the crystal would leave this path. It may fail there, or turn into a less symmetric form that carries more, which wasn't followed.", "r2SCAN": 43.5, "PBEsol": 40.2, "RPBE": 35.5, "HSE06": 44.1}, {"member": "hydrostatic tension", "note": "In r²SCAN the structure changes abruptly, or the stress dips, just past 3.8% strain and 4.08 GPa, so its highest stress may be another form's.", "r2SCAN": 31.5, "PBEsol": 28.8, "RPBE": 27.1, "HSE06": 31.9}], "agreement": {"margin": 0.2, "all methods": {"on_each_member's_sign": {"agree": 21, "disagree": 0}, "on_each_pair's_order": {"agree": 178, "disagree": 27, "too_close_to_tell": 5}}, "PBEsol against r2SCAN": {"on_each_member's_sign": {"agree": 21, "disagree": 0}, "on_each_pair's_order": {"agree": 203, "disagree": 4, "too_close_to_tell": 3}, "mean_difference": -3.01, "mean_absolute_difference_as_percent_of_the_mean_size": 9.5, "mean_absolute_difference_in_changes_between_members_as_percent_of_their_mean_size": 10.0}, "HSE06 against r2SCAN": {"on_each_member's_sign": {"agree": 21, "disagree": 0}, "on_each_pair's_order": {"agree": 207, "disagree": 0, "too_close_to_tell": 3}, "mean_difference": 0.643, "mean_absolute_difference_as_percent_of_the_mean_size": 2.8, "mean_absolute_difference_in_changes_between_members_as_percent_of_their_mean_size": 5.2}, "RPBE against r2SCAN": {"on_each_member's_sign": {"agree": 20, "disagree": 0}, "on_each_pair's_order": {"agree": 162, "disagree": 25, "too_close_to_tell": 3}, "mean_difference": -3.92, "mean_absolute_difference_as_percent_of_the_mean_size": 26.9, "mean_absolute_difference_in_changes_between_members_as_percent_of_their_mean_size": 44.9}}}, {"quantity": "the strain at the peak, in per cent", "methods_and_checks": [{"for": ["tension along [0 0 0 1]", "tension along [1 0 -1 -1]", "tension along [1 0 -1 0]", "tension along [1 0 -1 1]", "tension along [2 -1 -1 0]", "tension along [2 -1 -1 3]"], "about": "The ideal strength is the first peak of the true stress against the engineering strain, along a path that keeps the cell's periodicity and the symmetry that the load leaves. It is an upper bound for a crystal with no defects, and real ones usually fail far below it. Each functional followed its own path in VASP 6.6.1 (a patched build), but any value of HSE06's is an estimate from a single point. On the cases calculated so far, the main method missed its check against published measurements, most of them taken from abstracts or at second hand: the limit in tension should be at least the strength of the best whiskers, nanowires and sheets, and was 2.4 times that at the median of 31 axes. But it was over 10% below in 5, mostly fcc metals along [1 1 0], whose measurements are themselves doubtful. Over all, the order was right in 84% of the pairs whose measurements differ by over 30%."}, {"for": ["compression along [0 0 0 1]", "compression along [1 0 -1 0]", "compression along [2 -1 -1 0]", "uniaxial strain normal to (0 0 0 1)", "uniaxial strain normal to (1 0 -1 0)", "uniaxial strain normal to (1 1 -2 0)", "biaxial tension in (0 0 0 1)", "biaxial tension in (1 0 -1 0)", "biaxial tension in (1 1 -2 0)", "hydrostatic tension"], "about": "The ideal strength is the first peak of the true stress against the engineering strain, along a path that keeps the cell's periodicity and the symmetry that the load leaves. It is an upper bound for a crystal with no defects, and real ones usually fail far below it. Each functional followed its own path in VASP 6.6.1 (a patched build), but any value of HSE06's is an estimate from a single point. Values of this sort haven't been checked against measurements."}, {"for": ["shear on (0 0 0 1) along [-1 2 -1 0]", "shear on (0 1 -1 1) along [-1 2 -1 -3]", "shear on (0 1 -1 1) along [2 -1 -1 0]", "shear on (1 0 -1 1) along [-1 2 -1 0]", "shear on (1 1 -2 0) along [0 0 0 1]"], "about": "The ideal strength is the first peak of the true stress against the engineering strain, along a path that keeps the cell's periodicity and the symmetry that the load leaves. It is an upper bound for a crystal with no defects, and real ones usually fail far below it. Each functional followed its own path in VASP 6.6.1 (a patched build), but any value of HSE06's is an estimate from a single point. On the cases calculated so far, the main method missed its check against published measurements, most of them taken from abstracts or at second hand: a crystal's lowest limit in shear differed from the stress at an indenter's first pop-in by 38% (1.9 GPa) at the median of 22 crystals, and was the higher in 12, and the order was right in 83% of the pairs whose measurements differ by over 30%."}], "members": [{"member": "tension along [0 0 0 1]", "note": "In r²SCAN the path becomes unstable at about 46.4% strain and 80.7 GPa, which is 98% of its highest stress, by a soft phonon at Γ. Beyond that the crystal would leave this path. It may fail there, or turn into a less symmetric form that carries more, which wasn't followed.", "r2SCAN": 47.5, "PBEsol": 45.0, "RPBE": 41.1}, {"member": "tension along [1 0 -1 -1]", "note": "In RPBE the structure changes abruptly, or the stress dips, just past 1.75% strain and 1.71 GPa, so its highest stress may be another form's. The functionals peak at very different strains, so they may not fail in the same way.", "r2SCAN": 4.7, "PBEsol": 4.1, "RPBE": 28.9}, {"member": "tension along [1 0 -1 0]", "note": "The peak is far out, so a distortion that the path forbids may well set in much earlier.", "r2SCAN": 43.8, "PBEsol": 41.9, "RPBE": 37.5}, {"member": "tension along [1 0 -1 1]", "r2SCAN": 32.5, "PBEsol": 32.5, "RPBE": 28.6}, {"member": "tension along [2 -1 -1 0]", "note": "In r²SCAN the path becomes unstable at very roughly 25.5% strain and 34.6 GPa, which is 71% of its highest stress, by a soft phonon at q = (0, 0, 0.5). The tests place it only between 30.0 and 41.0 GPa. Beyond that the crystal would leave this path. It may fail there, or turn into a less symmetric form that carries more, which wasn't followed.", "r2SCAN": 36.2, "PBEsol": 35.6, "RPBE": 30.0}, {"member": "tension along [2 -1 -1 3]", "r2SCAN": 31.9, "PBEsol": 29.4, "RPBE": 27.5}, {"member": "compression along [0 0 0 1]", "note": "In r²SCAN the path becomes unstable at about 12.2% strain and 13.2 GPa, which is 81% of its highest stress, by a long elastic wave that runs along about (-0.7, -0.4, 0.6) in x, y and z and moves the atoms along (-0.5, 0.9, 0). Beyond that the crystal would leave this path. It may fail there, or turn into a less symmetric form that carries more, which wasn't followed. In RPBE there is no peak. The stress hadn't clearly fallen at a strain of 30.0%, where the path was ended. Its highest was 15.7 GPa. In RPBE the structure changes abruptly, or the stress dips, just past 22.0% strain and 14.6 GPa, so its highest stress may be another form's.", "r2SCAN": 19.0, "PBEsol": 20.0}, {"member": "compression along [1 0 -1 0]", "r2SCAN": 22.0, "PBEsol": 22.9, "RPBE": 24.0}, {"member": "compression along [2 -1 -1 0]", "r2SCAN": 18.0, "PBEsol": 17.1, "RPBE": 20.0}, {"member": "shear on (0 0 0 1) along [-1 2 -1 0]", "note": "In r²SCAN the path becomes unstable at about 13.0% strain and 6.72 GPa, which is 90% of its highest stress, by a long elastic wave that runs along about (-1, -0.1, 0.3) in x, y and z and moves the atoms along (0.7, -0.5, 0.5). Beyond that the crystal would leave this path. It may fail there, or turn into a less symmetric form that carries more, which wasn't followed. In PBEsol the structure changes abruptly, or the stress dips, just past 17.9% strain and 8.78 GPa, so its highest stress may be another form's. In RPBE the structure changes abruptly, or the stress dips, just past 24.5% strain and 14.9 GPa, so its highest stress may be another form's. The functionals peak at very different strains, so they may not fail in the same way.", "r2SCAN": 14.4, "PBEsol": 24.5, "RPBE": 26.7}, {"member": "shear on (0 1 -1 1) along [-1 2 -1 -3]", "note": "The peak is far out, so a distortion that the path forbids may well set in much earlier.", "r2SCAN": 43.8, "PBEsol": 43.6, "RPBE": 33.2}, {"member": "shear on (0 1 -1 1) along [2 -1 -1 0]", "r2SCAN": 29.8, "PBEsol": 28.0, "RPBE": 30.3}, {"member": "shear on (1 0 -1 1) along [-1 2 -1 0]", "note": "The functionals peak at very different strains, so they may not fail in the same way.", "r2SCAN": 36.4, "PBEsol": 35.0, "RPBE": 6.1}, {"member": "shear on (1 1 -2 0) along [0 0 0 1]", "note": "The functionals peak at very different strains, so they may not fail in the same way.", "r2SCAN": 9.6, "PBEsol": 9.6, "RPBE": 31.5}, {"member": "uniaxial strain normal to (0 0 0 1)", "note": "The peak is far out, so a distortion that the path forbids may well set in much earlier.", "r2SCAN": 42.8, "PBEsol": 40.4, "RPBE": 36.0}, {"member": "uniaxial strain normal to (1 0 -1 0)", "r2SCAN": 36.8, "PBEsol": 36.8, "RPBE": 30.8}, {"member": "uniaxial strain normal to (1 1 -2 0)", "r2SCAN": 30.0, "PBEsol": 30.8, "RPBE": 25.5}, {"member": "biaxial tension in (0 0 0 1)", "note": "In r²SCAN the path becomes unstable at about 33.9% strain and 50.1 GPa, which is 90% of its highest stress, by a soft phonon at Γ. Beyond that the crystal would leave this path. It may fail there, or turn into a less symmetric form that carries more, which wasn't followed.", "r2SCAN": 39.0, "PBEsol": 39.0, "RPBE": 34.0}, {"member": "biaxial tension in (1 0 -1 0)", "r2SCAN": 22.5, "PBEsol": 22.0, "RPBE": 18.5}, {"member": "biaxial tension in (1 1 -2 0)", "note": "In r²SCAN the path becomes unstable at very roughly 24.2% strain and 41.2 GPa, which is 95% of its highest stress, by a long elastic wave that runs along about (0, -1, 0) in x, y and z and moves the atoms along (-1, 0, 0). The tests place it only between 40.9 and 43.4 GPa. Beyond that the crystal would leave this path. It may fail there, or turn into a less symmetric form that carries more, which wasn't followed.", "r2SCAN": 26.5, "PBEsol": 26.0, "RPBE": 22.0}, {"member": "hydrostatic tension", "note": "In r²SCAN the structure changes abruptly, or the stress dips, just past 3.8% strain and 4.08 GPa, so its highest stress may be another form's.", "r2SCAN": 18.5, "PBEsol": 17.3, "RPBE": 15.2}], "agreement": {"margin": 2.0, "all methods": {"on_each_member's_sign": {"agree": 21, "disagree": 0}, "on_each_pair's_order": {"agree": 136, "disagree": 37, "too_close_to_tell": 37}}, "PBEsol against r2SCAN": {"on_each_member's_sign": {"agree": 21, "disagree": 0}, "on_each_pair's_order": {"agree": 185, "disagree": 4, "too_close_to_tell": 21}, "mean_difference": -0.2, "mean_absolute_difference_as_percent_of_the_mean_size": 4.9, "mean_absolute_difference_in_changes_between_members_as_percent_of_their_mean_size": 15.6}, "RPBE against r2SCAN": {"on_each_member's_sign": {"agree": 20, "disagree": 0}, "on_each_pair's_order": {"agree": 123, "disagree": 34, "too_close_to_tell": 33}, "mean_difference": -1.96, "mean_absolute_difference_as_percent_of_the_mean_size": 28.1, "mean_absolute_difference_in_changes_between_members_as_percent_of_their_mean_size": 80.9}}}]}